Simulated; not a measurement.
{"material": "Immm RbO(011) on Pnma CuSbS₂(001)", "family": "junctions of semiconductors and insulators", "design": {"substrate": "CuSbS2", "film": "RbO", "fit": 1}, "method": "One abrupt interface between two stoichiometric slabs in vacuum, at 0 K, with the film strained to the substrate. Indices are on the axes of each space group's standard setting. Each crystal was relaxed beforehand in r²SCAN+rVV10 in VASP. The learned potential PET-MAD ranked its faces and endings, and with D3 chose the arrangement, and but for magnetic metals and some other magnets set the film's thinning and inner displacements and each slab's far face, which DFT holds as they are. r²SCAN+rVV10 in our DFT code (PAW, 480 eV, dipole correction) relaxed up to 6 Å on each side of the interface, and the same atoms of each slab alone, for up to three pairs of endings. The values are those of the pair with the highest work of separation less the cost of its two cuts, which is the potential's less what the bare slabs gain in DFT. Band edges are those of the unstrained bulk crystals in HSE06, plus any spin–orbit shift from r²SCAN in VASP, lined up by the atoms' potentials in each slab's middle, and followed to the interface along any field there.", "check_against_measurements": {"summary": "The valence offsets were compared with published measurements on 103 pairs, whatever face was measured, and the conduction offsets on 40, many of them derived from measured gaps. They were 0.91 and 0.93 eV off (root mean square). Half of the valence offsets were within 0.38 eV, but 19 missed by over 1 eV, and the worst by 3.9 eV. Sorted afterwards, those with a face that is said to be made neutral by a partly filled plane, or with a warning of a field, did no better than predicting no change, and those with a gap of over 6 eV were about 1.2 eV off. The work and the dipole are unchecked. About a fifth of the library was added after this comparison: most of its magnets, ordered alloys and semimetals, every crystal of over 24 atoms, and those with Pr, Nd or a noble gas.", "properties": {"valence offset": {"bar": "missed, with a mean error in a change of 0.92 eV, against a bar of 0.35 and 1.76 for predicting no change", "least_change_taken_as_resolved": "0.95 eV"}, "conduction offset": {"bar": "missed, with a mean error in a change of 0.70 eV, against a bar of 0.35 and 1.42 for predicting no change", "least_change_taken_as_resolved": "0.95 eV"}}}, "known_limit": "Our DFT code often warns that a k-mesh, which is shifted off Γ, lacks the crystal's symmetry. For 107 bulk crystals with that warning, the HSE06 gaps were within 0.1 eV of VASP's. Its effect on the slabs is untested.", "warnings": ["Nothing tests how far the two crystals would react in time, or whether this interface could be grown. Other faces, endings or oxygen contents can give very different values."], "caution": "Some of these results are doubtful; see the notes after them.", "substrate": {"formula": "CuSbS2", "space_group": "Pnma", "lattice_lengths_A": [6.042, 3.769, 14.415], "face": "(001)", "cells_in_the_ending": 1, "outer_planes_before_relaxing": "CuS, S at 1.2 Å, Sb at 1.7 Å", "on_the_relaxed_bare_face": "each element's outermost atom lies at a depth of 0.0 Å for S, 0.6 Å for Cu and 1.6 Å for Sb", "hse06_gap_eV": 1.64, "r2scan_rvv10_gap_without_spin_orbit_coupling_eV": 1.0, "spin_orbit_coupling_included": true, "bare_ionisation_energy_eV": 5.86, "bare_electron_affinity_eV": 4.22}, "film": {"formula": "RbO", "space_group": "Immm", "lattice_lengths_A": [4.14, 5.951, 7.025], "face": "(011)", "cells_in_the_ending": 1, "outer_planes_before_relaxing": "Rb, O at 0.5 Å, O at 1.7 Å, Rb at 2.2 Å", "on_the_relaxed_bare_face": "each element's outermost atom lies at a depth of 0.0 Å for Rb and 0.6 Å for O", "note": "The lattice lengths are the unstrained crystal's, and the bare levels the strained film's.", "hse06_gap_eV": 3.5, "r2scan_rvv10_gap_without_spin_orbit_coupling_eV": 2.21, "spin_orbit_coupling_included": true, "bare_ionisation_energy_eV": 2.61, "bare_electron_affinity_eV": -0.89}, "fit": "6 cells of RbO(011) on 5 of CuSbS₂(001), with [11-1] along [120], in 113.9 Å² and 256 atoms; the film is strained by +4.1% and −4.4% in the plane and +0.6% along its normal", "values": {"valence_offset_eV": -0.2, "conduction_offset_eV": 1.66, "work_of_separation_J_per_m2": 0.51, "shortest_distance_across_A": 3.27, "interface_dipole_eV": -3.45, "alignment": "straddling (type I), with the lower conduction edge in CuSbS₂ and the higher valence edge in CuSbS₂"}, "standard_errors": {}, "definitions": {"valence_offset_eV": "The film's valence edge less the substrate's.", "conduction_offset_eV": "The film's conduction edge less the substrate's.", "work_of_separation_J_per_m2": "The energy to part the interface into two relaxed slabs, with the film still strained.", "shortest_distance_across_A": "The shortest distance between an atom of the substrate and one of the film.", "interface_dipole_eV": "How far joining raises the film's levels against the substrate's, from where a common vacuum level puts them."}, "search": ["the learned potential PET-MAD, with D3's dispersion, relaxed 32 placings of 2 pairs of endings, and has a work of separation of 0.65 J/m² for this one", "CuSbS₂ ends, before relaxing and in one cell of its face, in CuS, S at 1.2 Å, Sb at 1.7 Å", "RbO ends, before relaxing and in one cell of its face, in Rb, O at 0.5 Å, O at 1.7 Å, Rb at 2.2 Å"], "other_endings": ["in the same DFT with CuSbS₂ ending in Sb, S at 0.5 Å, CuS at 1.6 Å, which ranks 0.13 J/m² behind: valence offset −0.19 eV, conduction offset +1.67 eV, dipole −2.69 eV and work of separation 0.37 J/m², with a bare ionisation energy of 5.10 eV for CuSbS₂ and O–Sb nearest across (its joined cell's furthest atom, of Sb, moved 0.66 Å; less sure, for next to no gap in the joined cell)"], "bonding": "shortest distance across 3.27 Å (Rb–S, the film's atom first); contacts within 1.17 times their covalent radii and 0.7 Å of both atoms' shortest: Rb–S 12.3 per nm² at 3.27–3.64 Å, Rb–Cu 5.3 per nm² at 3.63–4.09 Å", "structure": {"cell_A": [[-7.538, 6.042, 0.0], [-3.769, -12.085, 0.0], [0.0, 0.0, 60.48]], "symbols": "S Cu S Sb Sb S Cu S S Cu S Sb Sb S Cu S S Cu S Sb Sb S Cu S S Cu S Sb Sb S Cu S S Cu S Sb Sb S Cu S S Cu S Sb Sb S Cu S S Cu S Sb Sb S Cu S S Cu S Sb Sb S Cu S S Cu S Sb Sb S Cu S S Cu S Sb Sb S Cu S S Cu S Sb Sb S Cu S S Cu S Sb Sb S Cu S S Cu S Sb Sb S Cu S S Cu S Sb Sb S Cu S S Cu S Sb Sb S Cu S S Cu S Sb Sb S Cu S S Cu S Sb Sb S Cu S S Cu S Sb Sb S Cu S S Cu S Sb Sb S Cu S S Cu S Sb Sb S Cu S Rb O O Rb Rb O O Rb Rb O O Rb Rb O O Rb Rb O O Rb Rb O O Rb Rb O O Rb Rb O O Rb Rb O O Rb Rb O O Rb Rb O O Rb Rb O O Rb Rb O O Rb Rb O O Rb Rb O O Rb Rb O O Rb Rb O O Rb Rb O O Rb Rb O O Rb Rb O O Rb Rb O O Rb Rb O O Rb Rb O O Rb Rb O O Rb", "substrate_atoms": 160, "positions_from_the_learned_potential_A": [[-6.6, -3.7, 7.39], [-6.59, -1.6, 8.06], [-4.71, -0.57, 8.49], [-4.71, -4.23, 9.04], [-6.6, -1.6, 11.02], [-6.6, -5.26, 11.48], [-4.71, -4.54, 12.54], [-4.71, -2.26, 12.63], [-4.71, -5.28, 14.7], [-4.71, -1.52, 14.78], [-6.6, -2.27, 15.87], [-6.6, -4.67, 16.35], [-4.71, -1.37, 18.18], [-4.71, -3.77, 18.67], [-6.6, -4.53, 19.75], [-6.6, -0.76, 19.84], [-6.6, -3.78, 21.9], [-6.6, -1.51, 21.99], [-4.71, -0.75, 23.07], [-4.71, -4.39, 23.56], [-6.6, -1.65, 25.39], [-6.6, -5.29, 25.88], [-4.71, -4.54, 26.96], [-4.71, -2.26, 27.05], [-4.71, -5.28, 29.11], [-4.71, -1.52, 29.2], [-6.59, -2.22, 30.3], [-6.59, -4.61, 30.71], [-4.7, -1.22, 32.71], [-4.71, -3.4, 33.78], [-6.56, -4.49, 33.39], [-6.64, -0.53, 34.23], [-6.6, 2.34, 7.39], [-6.59, 4.45, 8.06], [-8.48, -6.61, 8.49], [-4.71, 1.81, 9.04], [-6.6, 4.44, 11.02], [-6.6, 0.79, 11.48], [-4.71, 1.51, 12.54], [-8.48, -8.31, 12.63], [-4.71, 0.76, 14.7], [-8.48, -7.56, 14.78], [-6.6, 3.77, 15.87], [-6.6, 1.37, 16.35], [-8.48, -7.41, 18.18], [-4.71, 2.27, 18.67], [-6.6, 1.52, 19.75], [-6.6, 5.28, 19.84], [-6.6, 2.26, 21.9], [-6.6, 4.54, 21.99], [-8.48, -6.79, 23.07], [-4.71, 1.65, 23.56], [-6.6, 4.39, 25.39], [-6.6, 0.75, 25.88], [-4.71, 1.51, 26.96], [-8.48, -8.31, 27.05], [-4.71, 0.76, 29.11], [-8.48, -7.56, 29.2], [-6.59, 3.82, 30.29], [-6.59, 1.43, 30.71], [-8.49, -7.27, 32.69], [-4.71, 2.65, 33.8], [-6.55, 1.54, 33.41], [-10.41, -6.57, 34.24], [-2.83, -3.7, 7.39], [-2.82, -1.6, 8.06], [-0.94, -0.57, 8.49], [-8.48, 1.81, 9.04], [-2.83, -1.6, 11.02], [-2.83, -5.26, 11.48], [-8.48, 1.51, 12.54], [-0.94, -2.26, 12.63], [-8.48, 0.76, 14.7], [-0.94, -1.52, 14.78], [-2.83, -2.27, 15.87], [-2.83, -4.67, 16.35], [-0.94, -1.37, 18.18], [-8.48, 2.27, 18.67], [-2.83, -4.53, 19.75], [-2.83, -0.76, 19.84], [-2.83, -3.78, 21.9], [-2.83, -1.51, 21.99], [-0.94, -0.75, 23.07], [-8.48, 1.65, 23.56], [-2.83, -1.65, 25.39], [-2.83, -5.29, 25.88], [-8.48, 1.51, 26.96], [-0.94, -2.26, 27.05], [-8.48, 0.76, 29.11], [-0.94, -1.52, 29.2], [-2.83, -2.23, 30.28], [-2.84, -4.61, 30.71], [-0.94, -1.17, 32.58], [-8.48, 2.57, 33.38], [-2.87, -4.52, 33.42], [-2.77, -0.54, 34.26], [-6.6, -9.74, 7.39], [-6.59, -7.64, 8.06], [-4.71, -6.61, 8.49], [-4.71, -10.28, 9.04], [-6.6, -7.64, 11.02], [-2.83, 0.79, 11.48], [-4.71, -10.58, 12.54], [-4.71, -8.31, 12.63], [-4.71, -11.33, 14.7], [-4.71, -7.56, 14.78], [-6.6, -8.31, 15.87], [-2.83, 1.37, 16.35], [-4.71, -7.41, 18.18], [-4.71, -9.82, 18.67], [-2.83, 1.52, 19.75], [-6.6, -6.8, 19.84], [-2.83, 2.26, 21.9], [-6.6, -7.55, 21.99], [-4.71, -6.79, 23.07], [-4.71, -10.43, 23.56], [-6.6, -7.69, 25.39], [-2.83, 0.75, 25.88], [-4.71, -10.58, 26.96], [-4.71, -8.31, 27.05], [-4.71, -11.33, 29.11], [-4.71, -7.56, 29.2], [-6.6, -8.26, 30.3], [-2.84, 1.44, 30.72], [-4.7, -7.23, 32.64], [-4.72, -9.49, 33.53], [-2.87, 1.54, 33.42], [-6.58, -6.56, 34.23], [-10.37, -3.7, 7.39], [-2.82, -7.64, 8.06], [-8.48, -0.57, 8.49], [-8.48, -4.23, 9.04], [-2.83, -7.64, 11.02], [-10.36, -5.26, 11.48], [-8.48, -4.54, 12.54], [-8.48, -2.26, 12.63], [-8.48, -5.28, 14.7], [-8.48, -1.52, 14.78], [-2.83, -8.31, 15.87], [-10.36, -4.67, 16.35], [-8.48, -1.37, 18.18], [-8.48, -3.77, 18.67], [-10.36, -4.53, 19.75], [-2.83, -6.8, 19.84], [-10.36, -3.78, 21.9], [-2.83, -7.55, 21.99], [-8.48, -0.75, 23.07], [-8.48, -4.39, 23.56], [-2.83, -7.69, 25.39], [-10.36, -5.29, 25.88], [-8.48, -4.54, 26.96], [-8.48, -2.26, 27.05], [-8.48, -5.28, 29.11], [-8.48, -1.52, 29.2], [-2.83, -8.27, 30.28], [-10.37, -4.61, 30.7], [-8.49, -1.2, 32.6], [-8.48, -3.44, 33.54], [-10.37, -4.52, 33.36], [-2.81, -6.59, 34.25], [-4.74, -5.17, 53.09], [-5.84, -2.68, 52.5], [-6.31, -6.81, 51.39], [-7.39, -4.33, 50.83], [-6.36, -6.86, 48.49], [-7.46, -4.33, 47.97], [-4.13, -6.55, 46.77], [-5.23, -4.03, 46.26], [-4.17, -6.51, 43.93], [-5.27, -3.99, 43.41], [-5.7, -3.19, 42.2], [-6.8, -5.72, 41.64], [-5.89, -3.25, 39.28], [-6.94, -5.81, 38.8], [-7.42, -4.92, 37.72], [-4.75, -5.4, 36.88], [-4.74, -0.13, 53.09], [-5.84, 2.35, 52.5], [-6.31, -1.78, 51.39], [-7.39, 0.7, 50.83], [-6.36, -1.82, 48.49], [-7.46, 0.7, 47.97], [-4.13, -1.52, 46.77], [-5.23, 1.01, 46.26], [-4.17, -1.48, 43.93], [-5.27, 1.05, 43.41], [-5.7, 1.85, 42.2], [-6.81, -0.68, 41.65], [-5.87, 1.79, 39.3], [-6.96, -0.77, 38.81], [-7.43, 0.14, 37.75], [-4.76, -0.42, 36.98], [-8.51, -7.18, 53.09], [-9.61, -4.7, 52.5], [-6.31, 3.26, 51.39], [-7.39, 5.74, 50.83], [-6.36, 3.22, 48.49], [-7.46, 5.74, 47.97], [-7.9, -8.57, 46.77], [-9.0, -6.04, 46.26], [-7.94, -8.52, 43.93], [-9.04, -6.0, 43.41], [-9.47, -5.2, 42.2], [-6.8, 4.35, 41.65], [-9.63, -5.27, 39.27], [-6.94, 4.24, 38.82], [-7.41, 5.14, 37.75], [-8.52, -7.53, 36.9], [-8.51, -2.15, 53.09], [-2.07, -5.71, 52.5], [-10.08, -3.79, 51.39], [-3.62, -7.36, 50.83], [-10.13, -3.83, 48.49], [-3.7, -7.36, 47.97], [-7.9, -3.53, 46.77], [-9.0, -1.0, 46.26], [-7.94, -3.49, 43.93], [-9.04, -0.97, 43.41], [-9.47, -0.17, 42.2], [-3.03, -8.74, 41.64], [-2.11, -6.28, 39.26], [-3.17, -8.85, 38.79], [-3.64, -7.97, 37.71], [-8.54, -2.41, 36.81], [-8.51, 2.89, 53.09], [-2.07, -0.67, 52.5], [-2.54, -4.8, 51.39], [-3.62, -2.32, 50.83], [-2.6, -4.84, 48.49], [-3.7, -2.32, 47.97], [-7.9, 1.5, 46.77], [-1.46, -2.01, 46.26], [-7.94, 1.55, 43.93], [-1.5, -1.98, 43.41], [-1.94, -1.17, 42.2], [-3.03, -3.71, 41.65], [-2.08, -1.25, 39.29], [-3.18, -3.81, 38.82], [-3.64, -2.9, 37.76], [-8.54, 2.64, 36.81], [-4.74, -10.2, 53.09], [-5.84, -7.72, 52.5], [-2.54, 0.24, 51.39], [-3.62, 2.71, 50.83], [-2.6, 0.19, 48.49], [-3.7, 2.72, 47.97], [-4.13, -11.59, 46.77], [-5.23, -9.06, 46.26], [-4.17, -11.55, 43.93], [-5.27, -9.02, 43.41], [-5.7, -8.22, 42.2], [-3.03, 1.33, 41.65], [-5.85, -8.29, 39.27], [-3.16, 1.22, 38.84], [-3.63, 2.11, 37.75], [-4.76, -10.5, 36.82]], "relaxed_positions_A": [[-6.6, -3.7, 7.39], [-6.59, -1.6, 8.06], [-4.71, -0.57, 8.49], [-4.71, -4.23, 9.04], [-6.6, -1.6, 11.02], [-6.6, -5.26, 11.48], [-4.71, -4.54, 12.54], [-4.71, -2.26, 12.63], [-4.71, -5.28, 14.7], [-4.71, -1.52, 14.78], [-6.6, -2.27, 15.87], [-6.6, -4.67, 16.35], [-4.71, -1.37, 18.18], [-4.71, -3.77, 18.67], [-6.6, -4.53, 19.75], [-6.6, -0.76, 19.84], [-6.6, -3.78, 21.9], [-6.6, -1.51, 21.99], [-4.71, -0.75, 23.07], [-4.71, -4.39, 23.56], [-6.6, -1.65, 25.39], [-6.6, -5.29, 25.88], [-4.71, -4.54, 26.96], [-4.71, -2.26, 27.05], [-4.71, -5.28, 29.11], [-4.71, -1.52, 29.2], [-6.59, -2.23, 30.31], [-6.6, -4.63, 30.69], [-4.7, -1.37, 32.8], [-4.72, -3.58, 33.79], [-6.6, -4.63, 33.35], [-6.65, -0.68, 34.3], [-6.6, 2.34, 7.39], [-6.59, 4.45, 8.06], [-8.48, -6.61, 8.49], [-4.71, 1.81, 9.04], [-6.6, 4.44, 11.02], [-6.6, 0.79, 11.48], [-4.71, 1.51, 12.54], [-8.48, -8.31, 12.63], [-4.71, 0.76, 14.7], [-8.48, -7.56, 14.78], [-6.6, 3.77, 15.87], [-6.6, 1.37, 16.35], [-8.48, -7.41, 18.18], [-4.71, 2.27, 18.67], [-6.6, 1.52, 19.75], [-6.6, 5.28, 19.84], [-6.6, 2.26, 21.9], [-6.6, 4.54, 21.99], [-8.48, -6.79, 23.07], [-4.71, 1.65, 23.56], [-6.6, 4.39, 25.39], [-6.6, 0.75, 25.88], [-4.71, 1.51, 26.96], [-8.48, -8.31, 27.05], [-4.71, 0.76, 29.11], [-8.48, -7.56, 29.2], [-6.59, 3.86, 30.33], [-6.21, 1.54, 31.0], [-8.51, -7.77, 33.08], [-4.73, 2.48, 34.67], [-6.51, 1.5, 33.83], [-10.44, -6.66, 34.29], [-2.83, -3.7, 7.39], [-2.82, -1.6, 8.06], [-0.94, -0.57, 8.49], [-8.48, 1.81, 9.04], [-2.83, -1.6, 11.02], [-2.83, -5.26, 11.48], [-8.48, 1.51, 12.54], [-0.94, -2.26, 12.63], [-8.48, 0.76, 14.7], [-0.94, -1.52, 14.78], [-2.83, -2.27, 15.87], [-2.83, -4.67, 16.35], [-0.94, -1.37, 18.18], [-8.48, 2.27, 18.67], [-2.83, -4.53, 19.75], [-2.83, -0.76, 19.84], [-2.83, -3.78, 21.9], [-2.83, -1.51, 21.99], [-0.94, -0.75, 23.07], [-8.48, 1.65, 23.56], [-2.83, -1.65, 25.39], [-2.83, -5.29, 25.88], [-8.48, 1.51, 26.96], [-0.94, -2.26, 27.05], [-8.48, 0.76, 29.11], [-0.94, -1.52, 29.2], [-2.82, -2.24, 30.31], [-2.73, -4.66, 30.63], [-0.93, -1.28, 32.55], [-8.43, 2.44, 33.32], [-2.84, -4.64, 33.38], [-2.75, -0.7, 34.31], [-6.6, -9.74, 7.39], [-6.59, -7.64, 8.06], [-4.71, -6.61, 8.49], [-4.71, -10.28, 9.04], [-6.6, -7.64, 11.02], [-2.83, 0.79, 11.48], [-4.71, -10.58, 12.54], [-4.71, -8.31, 12.63], [-4.71, -11.33, 14.7], [-4.71, -7.56, 14.78], [-6.6, -8.31, 15.87], [-2.83, 1.37, 16.35], [-4.71, -7.41, 18.18], [-4.71, -9.82, 18.67], [-2.83, 1.52, 19.75], [-6.6, -6.8, 19.84], [-2.83, 2.26, 21.9], [-6.6, -7.55, 21.99], [-4.71, -6.79, 23.07], [-4.71, -10.43, 23.56], [-6.6, -7.69, 25.39], [-2.83, 0.75, 25.88], [-4.71, -10.58, 26.96], [-4.71, -8.31, 27.05], [-4.71, -11.33, 29.11], [-4.71, -7.56, 29.2], [-6.6, -8.21, 30.33], [-3.23, 1.56, 31.01], [-4.74, -7.36, 32.65], [-4.78, -9.63, 33.51], [-2.96, 1.47, 33.82], [-6.57, -6.66, 34.3], [-10.37, -3.7, 7.39], [-2.82, -7.64, 8.06], [-8.48, -0.57, 8.49], [-8.48, -4.23, 9.04], [-2.83, -7.64, 11.02], [-10.36, -5.26, 11.48], [-8.48, -4.54, 12.54], [-8.48, -2.26, 12.63], [-8.48, -5.28, 14.7], [-8.48, -1.52, 14.78], [-2.83, -8.31, 15.87], [-10.36, -4.67, 16.35], [-8.48, -1.37, 18.18], [-8.48, -3.77, 18.67], [-10.36, -4.53, 19.75], [-2.83, -6.8, 19.84], [-10.36, -3.78, 21.9], [-2.83, -7.55, 21.99], [-8.48, -0.75, 23.07], [-8.48, -4.39, 23.56], [-2.83, -7.69, 25.39], [-10.36, -5.29, 25.88], [-8.48, -4.54, 26.96], [-8.48, -2.26, 27.05], [-8.48, -5.28, 29.11], [-8.48, -1.52, 29.2], [-2.83, -8.29, 30.3], [-10.46, -4.67, 30.61], [-8.49, -1.33, 32.63], [-8.52, -3.57, 33.57], [-10.4, -4.68, 33.25], [-2.82, -6.7, 34.25], [-4.79, -5.17, 53.1], [-5.89, -2.69, 52.52], [-6.36, -6.81, 51.4], [-7.44, -4.34, 50.84], [-6.42, -6.86, 48.51], [-7.52, -4.34, 47.99], [-4.18, -6.56, 46.79], [-5.28, -4.03, 46.28], [-4.22, -6.51, 43.94], [-5.32, -3.99, 43.42], [-5.76, -3.19, 42.22], [-6.85, -5.72, 41.69], [-5.85, -3.16, 39.34], [-6.9, -5.72, 38.84], [-7.4, -4.81, 37.82], [-4.73, -5.34, 36.87], [-4.79, -0.14, 53.1], [-5.89, 2.35, 52.52], [-6.36, -1.78, 51.4], [-7.44, 0.7, 50.84], [-6.42, -1.82, 48.51], [-7.52, 0.7, 47.99], [-4.18, -1.52, 46.79], [-5.28, 1.01, 46.28], [-4.22, -1.48, 43.94], [-5.32, 1.04, 43.42], [-5.76, 1.85, 42.22], [-6.86, -0.68, 41.68], [-5.87, 1.87, 39.35], [-6.94, -0.7, 38.8], [-7.42, 0.23, 37.79], [-4.73, -0.33, 36.98], [-8.56, -7.18, 53.1], [-9.66, -4.7, 52.52], [-6.36, 3.26, 51.4], [-7.44, 5.73, 50.84], [-6.42, 3.21, 48.51], [-7.52, 5.73, 47.99], [-7.95, -8.57, 46.79], [-9.05, -6.04, 46.28], [-7.99, -8.53, 43.94], [-9.09, -6.01, 43.42], [-9.52, -5.2, 42.22], [-6.85, 4.35, 41.7], [-9.62, -5.17, 39.37], [-6.94, 4.33, 38.85], [-7.41, 5.25, 37.84], [-8.49, -7.35, 37.05], [-8.56, -2.15, 53.1], [-2.12, -5.71, 52.52], [-10.13, -3.79, 51.4], [-3.68, -7.36, 50.84], [-10.18, -3.84, 48.51], [-3.75, -7.36, 47.99], [-7.95, -3.53, 46.79], [-9.05, -1.01, 46.28], [-7.99, -3.49, 43.94], [-9.09, -0.97, 43.42], [-9.52, -0.17, 42.22], [-3.08, -8.74, 41.69], [-2.09, -6.21, 39.32], [-3.15, -8.79, 38.79], [-3.63, -7.88, 37.77], [-8.51, -2.36, 36.8], [-8.56, 2.89, 53.1], [-2.12, -0.67, 52.52], [-2.59, -4.8, 51.4], [-3.68, -2.32, 50.84], [-2.65, -4.84, 48.51], [-3.75, -2.32, 47.99], [-7.95, 1.5, 46.79], [-1.51, -2.01, 46.28], [-7.99, 1.54, 43.94], [-1.55, -1.98, 43.42], [-1.99, -1.18, 42.22], [-3.08, -3.71, 41.68], [-2.08, -1.19, 39.36], [-3.14, -3.75, 38.8], [-3.62, -2.82, 37.79], [-8.51, 2.75, 36.77], [-4.79, -10.21, 53.1], [-5.89, -7.72, 52.52], [-2.59, 0.24, 51.4], [-3.68, 2.71, 50.84], [-2.65, 0.19, 48.51], [-3.75, 2.71, 47.99], [-4.18, -11.59, 46.79], [-5.28, -9.06, 46.28], [-4.22, -11.55, 43.94], [-5.32, -9.03, 43.42], [-5.76, -8.23, 42.22], [-3.08, 1.33, 41.7], [-5.83, -8.21, 39.34], [-3.13, 1.3, 38.89], [-3.6, 2.18, 37.84], [-4.73, -10.44, 36.85]], "largest_force_eV_per_A": 0.036}, "notes_on_the_results": {"warnings": ["The joined cell has next to no gap in r²SCAN, so the offsets depend on how the states there are filled.", "The joined cell has rearranged, moving an atom of S in CuSbS₂ by 1.6 Å, and another search could end elsewhere."]}, "run_times": ["structure search with the learned potential PET-MAD and D3 (256 atoms): 473 s on 16 vCPUs (AMD EPYC).", "r²SCAN+rVV10 potentials and edges of a bulk crystal in our DFT code, 2 runs (4 to 16 atoms): 5 to 7 s each on 16 vCPUs (AMD EPYC).", "HSE06 band edges of a bulk crystal in our DFT code, 2 runs (4 to 16 atoms): 6 to 11 s each on 16 vCPUs (AMD EPYC).", "r²SCAN+rVV10 relaxation of a slab in our DFT code, 5 runs (96 to 256 atoms): 100 to 3,453 s each on 16 vCPUs (Intel Xeon).", "r²SCAN+rVV10 single point of a slab in our DFT code, 2 runs (256 atoms): 305 to 425 s each on 60 vCPUs (Intel Xeon).", "r²SCAN+rVV10 single point of a slab in our DFT code, 3 runs (96 to 160 atoms): 74 to 277 s each on 16 vCPUs (Intel Xeon)."]}